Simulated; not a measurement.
{"material": "Pbca HfO₂(010) on P2₁/c La₂Si₂O₇(011)", "family": "junctions of semiconductors and insulators", "design": {"substrate": "La2Si2O7", "film": "HfO2 Pbca", "fit": 1}, "method": "One abrupt interface between two stoichiometric slabs in vacuum, at 0 K, with the film strained to the substrate. Indices are on the axes of each space group's standard setting. Each crystal was relaxed beforehand in r²SCAN+rVV10 in VASP. The learned potential PET-MAD ranked its faces and endings, and with D3 chose the arrangement, and but for magnetic metals and some other magnets set the film's thinning and inner displacements and each slab's far face, which DFT holds as they are. r²SCAN+rVV10 in our DFT code (PAW, 480 eV, dipole correction) relaxed up to 6 Å on each side of the interface, and the same atoms of each slab alone, for up to three pairs of endings. The values are those of the pair with the highest work of separation less the cost of its two cuts, which is the potential's less what the bare slabs gain in DFT. Band edges are those of the unstrained bulk crystals in HSE06, plus any spin–orbit shift from r²SCAN in VASP, lined up by the atoms' potentials in each slab's middle, and followed to the interface along any field there.", "check_against_measurements": {"summary": "The valence offsets were compared with published measurements on 103 pairs, whatever face was measured, and the conduction offsets on 40, many of them derived from measured gaps. They were 0.91 and 0.93 eV off (root mean square). Half of the valence offsets were within 0.38 eV, but 19 missed by over 1 eV, and the worst by 3.9 eV. Sorted afterwards, those with a face that is said to be made neutral by a partly filled plane, or with a warning of a field, did no better than predicting no change, and those with a gap of over 6 eV were about 1.2 eV off. The work and the dipole are unchecked. About a fifth of the library was added after this comparison: most of its magnets, ordered alloys and semimetals, every crystal of over 24 atoms, and those with Pr, Nd or a noble gas.", "properties": {"valence offset": {"bar": "missed, with a mean error in a change of 0.92 eV, against a bar of 0.35 and 1.76 for predicting no change", "least_change_taken_as_resolved": "0.95 eV"}, "conduction offset": {"bar": "missed, with a mean error in a change of 0.70 eV, against a bar of 0.35 and 1.42 for predicting no change", "least_change_taken_as_resolved": "0.95 eV"}}}, "warnings": ["Only those faces of La₂Si₂O₇ that have small cells were tried, so it may have one of lower energy.", "Nothing tests how far the two crystals would react in time, or whether this interface could be grown. Other faces, endings or oxygen contents can give very different values."], "caution": "Some of these results are doubtful; see the notes after them.", "substrate": {"formula": "La2Si2O7", "space_group": "P2_1/c", "lattice_lengths_A": [5.424, 8.746, 14.177], "face": "(011)", "cells_in_the_ending": 1, "outer_planes_before_relaxing": "La, La at 0.4 Å, O₂ at 0.9 Å, O₃ at 1.4 Å (the cut goes through a plane of La₂O, and leaves it partly filled, with La)", "on_the_relaxed_bare_face": "each element's outermost atom lies at a depth of 0.0 Å for La, 0.2 Å for O and 1.2 Å for Si", "hse06_gap_eV": 6.95, "r2scan_rvv10_gap_without_spin_orbit_coupling_eV": 5.57, "spin_orbit_coupling_included": true, "bare_ionisation_energy_eV": 5.21, "bare_electron_affinity_eV": -1.74}, "film": {"formula": "HfO2", "space_group": "Pbca", "lattice_lengths_A": [5.037, 9.968, 5.214], "face": "(010)", "cells_in_the_ending": 1, "outer_planes_before_relaxing": "O₂, Hf₂ at 0.9 Å, O₂ at 1.8 Å, O₂ at 2.3 Å", "on_the_relaxed_bare_face": "each element's outermost atom lies at a depth of 0.0 Å for O and 1.0 Å for Hf", "note": "The lattice lengths are the unstrained crystal's, and the bare levels the strained film's.", "hse06_gap_eV": 6.01, "r2scan_rvv10_gap_without_spin_orbit_coupling_eV": 4.88, "spin_orbit_coupling_included": true, "bare_ionisation_energy_eV": 8.92, "bare_electron_affinity_eV": 2.91}, "fit": "3 cells of HfO₂(010) on 1 of La₂Si₂O₇(011), with [001] along [100], in 85.6 Å² and 276 atoms; the film is strained by +4.6% and +3.9% in the plane and −3.6% along its normal", "values": {"valence_offset_eV": -1.99, "conduction_offset_eV": -2.93, "work_of_separation_J_per_m2": 1.04, "shortest_distance_across_A": 1.99, "interface_dipole_eV": 1.72, "alignment": "staggered (type II), with the lower conduction edge in HfO₂ and the higher valence edge in La₂Si₂O₇"}, "standard_errors": {}, "definitions": {"valence_offset_eV": "The film's valence edge less the substrate's.", "conduction_offset_eV": "The film's conduction edge less the substrate's.", "work_of_separation_J_per_m2": "The energy to part the interface into two relaxed slabs, with the film still strained.", "shortest_distance_across_A": "The shortest distance between an atom of the substrate and one of the film.", "interface_dipole_eV": "How far joining raises the film's levels against the substrate's, from where a common vacuum level puts them."}, "search": ["the learned potential PET-MAD, with D3's dispersion, relaxed 32 placings, and has a work of separation of 1.25 J/m² for this one", "La₂Si₂O₇ ends, before relaxing and in one cell of its face, in La, La at 0.4 Å, O₂ at 0.9 Å, O₃ at 1.4 Å (the cut goes through a plane of La₂O, and leaves it partly filled, with La)", "HfO₂ ends, before relaxing and in one cell of its face, in O₂, Hf₂ at 0.9 Å, O₂ at 1.8 Å, O₂ at 2.3 Å"], "other_endings": [], "bonding": "shortest distance across 1.99 Å (Hf–O, the film's atom first); contacts within 1.17 times their covalent radii and 0.7 Å of both atoms' shortest: Hf–O 1.2 per nm² at 1.99 Å, O–La 5.8 per nm² at 2.46–2.74 Å", "structure": {"cell_A": [[5.424, 0.0, 0.0], [-0.094, 15.782, 0.0], [0.0, 0.0, 56.0]], "symbols": "La La O O O O O La O Si O O Si O Si Si O O O La O O O O La O O O Si Si O Si O O Si O La O O O O O La La La La O O O O O La O Si O O Si O Si Si O O O La O O O O La O O O Si Si O Si O O Si O La O O O O O La La La La O O O O O La O Si O O Si O Si Si O O O La O O O O La O O O Si Si O Si O O Si O La O O O O O La La O O Hf Hf O O O O Hf Hf O O O O Hf Hf O O O O Hf Hf O O O O Hf Hf O O O O Hf Hf O O O O Hf Hf O O O O Hf Hf O O O O Hf Hf O O O O Hf Hf O O O O Hf Hf O O O O Hf Hf O O O O Hf Hf O O O O Hf Hf O O O O Hf Hf O O O O Hf Hf O O O O Hf Hf O O O O Hf Hf O O O O Hf Hf O O O O Hf Hf O O O O Hf Hf O O O O Hf Hf O O O O Hf Hf O O O O Hf Hf O O", "substrate_atoms": 132, "positions_from_the_learned_potential_A": [[4.16, 8.81, 7.16], [4.36, 2.79, 7.37], [2.6, 10.46, 7.38], [-0.06, 10.71, 7.74], [1.25, 2.45, 7.6], [4.0, 0.8, 7.98], [0.51, 7.66, 7.82], [3.93, 12.67, 8.37], [2.92, 4.25, 8.57], [1.4, 10.67, 8.47], [3.04, 7.55, 8.69], [0.16, 4.46, 8.64], [1.49, 3.54, 8.77], [5.3, 14.54, 9.05], [1.48, 7.85, 9.11], [4.06, 15.57, 9.23], [1.75, 12.05, 9.21], [2.79, 14.56, 9.36], [1.4, 9.43, 9.54], [4.2, 5.78, 10.02], [1.45, 2.93, 10.32], [1.0, 6.94, 10.35], [4.53, 12.32, 10.46], [4.27, 0.71, 10.58], [1.28, 13.65, 10.95], [3.96, 10.02, 11.53], [2.75, 4.85, 11.7], [3.74, 7.36, 11.79], [1.52, 3.78, 11.7], [4.14, 11.61, 11.85], [0.16, 4.64, 11.98], [4.21, 0.27, 12.13], [-0.08, 15.01, 12.48], [2.79, 12.22, 12.51], [3.97, 8.76, 12.52], [2.75, 15.26, 12.56], [1.4, 6.82, 12.68], [-0.04, 11.92, 12.84], [1.87, 2.88, 12.99], [4.5, 1.54, 13.08], [5.34, 8.67, 13.42], [2.75, 8.84, 13.63], [4.08, 3.81, 13.82], [1.36, 0.88, 13.98], [4.07, 13.66, 14.25], [1.35, 10.73, 14.41], [2.68, 5.7, 14.6], [0.09, 5.87, 14.81], [0.93, 13.0, 15.15], [3.55, 11.66, 15.24], [0.04, 2.62, 15.39], [4.02, 7.72, 15.55], [2.58, 15.06, 15.67], [1.45, 5.78, 15.71], [2.63, 2.32, 15.72], [-0.01, 15.32, 15.75], [1.21, 14.27, 16.1], [5.3, 9.88, 16.21], [1.28, 2.92, 16.4], [3.94, 10.74, 16.5], [1.74, 7.15, 16.51], [2.71, 9.69, 16.61], [1.45, 4.51, 16.71], [4.11, 0.99, 17.19], [1.22, 13.83, 17.66], [0.89, 2.11, 17.73], [4.54, 7.59, 17.78], [4.11, 11.64, 17.85], [1.32, 8.71, 18.32], [3.98, 5.18, 18.8], [2.71, 0.0, 18.9], [3.69, 2.54, 19.0], [1.39, 14.73, 19.01], [4.15, 6.77, 19.11], [0.03, 15.59, 19.3], [4.12, 11.21, 19.41], [5.34, 10.16, 19.76], [2.79, 7.38, 19.79], [3.97, 3.91, 19.8], [2.75, 10.42, 19.84], [1.4, 1.97, 19.96], [5.38, 7.08, 20.12], [1.78, 13.81, 20.27], [4.4, 12.47, 20.36], [5.34, 3.82, 20.7], [2.75, 3.99, 20.91], [3.98, 14.75, 21.1], [1.26, 11.81, 21.26], [4.07, 8.82, 21.53], [1.35, 5.88, 21.69], [2.68, 0.85, 21.88], [0.09, 1.02, 22.09], [0.93, 8.15, 22.43], [3.55, 6.81, 22.52], [-0.05, 13.55, 22.67], [4.02, 2.88, 22.83], [2.58, 10.21, 22.95], [1.44, 0.95, 22.98], [2.5, 13.24, 23.1], [-0.01, 10.48, 22.98], [1.21, 9.43, 23.37], [5.29, 5.07, 23.49], [1.14, 13.88, 23.75], [3.93, 5.93, 23.81], [1.72, 2.38, 23.64], [2.74, 4.82, 23.82], [1.36, 15.48, 23.98], [4.05, 11.87, 24.65], [1.14, 8.96, 24.9], [0.68, 13.22, 25.14], [4.58, 2.15, 24.93], [4.03, 6.83, 25.15], [1.19, 3.89, 25.48], [3.59, 0.26, 26.76], [2.46, 11.0, 26.03], [3.51, 13.39, 26.99], [1.27, 9.9, 26.24], [4.07, 1.85, 26.41], [-0.03, 10.87, 26.4], [3.94, 6.14, 26.68], [5.22, 5.16, 26.74], [2.68, 2.59, 26.77], [4.04, 14.76, 27.65], [2.48, 5.45, 26.72], [1.25, 12.66, 27.37], [5.26, 2.21, 27.42], [1.53, 8.98, 27.5], [4.12, 7.13, 27.94], [0.22, 14.83, 27.69], [3.26, 14.98, 29.14], [1.17, 6.88, 28.02], [1.58, 1.05, 28.16], [4.25, 7.79, 48.84], [3.57, 5.15, 48.83], [2.96, 6.75, 47.8], [4.88, 4.12, 47.8], [1.08, 5.45, 47.08], [1.36, 2.82, 47.08], [3.94, 5.54, 46.4], [3.88, 8.16, 46.4], [2.3, 4.19, 45.66], [0.12, 6.83, 45.66], [0.56, 3.54, 44.74], [1.86, 6.18, 44.74], [4.6, 6.21, 43.92], [3.24, 3.58, 43.93], [2.77, 6.84, 43.02], [5.07, 4.21, 43.02], [1.11, 8.11, 42.17], [1.29, 5.49, 42.17], [4.02, 2.86, 41.69], [3.84, 5.49, 41.69], [2.35, 4.14, 40.84], [0.06, 6.77, 40.84], [0.53, 4.78, 39.93], [1.87, 7.41, 39.93], [4.58, 7.41, 39.13], [3.24, 4.78, 39.13], [2.77, 6.77, 38.21], [5.06, 4.14, 38.22], [1.12, 5.49, 37.37], [1.31, 2.87, 37.37], [4.0, 5.48, 36.88], [3.82, 8.11, 36.88], [2.35, 4.21, 36.04], [0.06, 6.84, 36.04], [0.51, 3.59, 35.13], [1.88, 6.21, 35.12], [4.56, 6.18, 34.28], [3.24, 3.54, 34.31], [2.79, 6.85, 33.42], [4.99, 4.2, 33.45], [1.15, 8.13, 32.67], [1.19, 5.49, 32.66], [4.02, 2.86, 31.97], [3.76, 5.48, 31.94], [2.15, 4.16, 31.27], [0.13, 6.77, 31.38], [0.96, 5.31, 30.18], [1.32, 7.89, 30.25], [4.22, 13.05, 48.84], [3.54, 10.41, 48.83], [2.92, 12.01, 47.8], [4.85, 9.38, 47.8], [1.05, 10.71, 47.08], [1.33, 8.08, 47.08], [3.91, 10.8, 46.4], [3.85, 13.43, 46.4], [2.27, 9.45, 45.66], [0.09, 12.09, 45.66], [0.53, 8.8, 44.74], [1.83, 11.44, 44.74], [4.57, 11.47, 43.92], [3.21, 8.84, 43.93], [2.74, 12.1, 43.02], [5.04, 9.47, 43.02], [1.08, 13.37, 42.17], [1.26, 10.75, 42.17], [3.99, 8.13, 41.69], [3.8, 10.75, 41.69], [2.32, 9.4, 40.84], [0.03, 12.03, 40.84], [0.5, 10.04, 39.93], [1.84, 12.67, 39.93], [4.55, 12.67, 39.13], [3.21, 10.04, 39.13], [2.74, 12.03, 38.21], [5.03, 9.4, 38.22], [1.09, 10.75, 37.37], [1.28, 8.13, 37.37], [3.97, 10.74, 36.88], [3.79, 13.37, 36.88], [2.32, 9.47, 36.04], [0.03, 12.1, 36.04], [0.48, 8.84, 35.12], [1.86, 11.47, 35.1], [4.55, 11.43, 34.29], [3.22, 8.8, 34.31], [2.78, 12.15, 33.4], [4.97, 9.48, 33.43], [1.23, 13.38, 32.5], [1.18, 10.75, 32.63], [3.98, 8.12, 31.97], [3.77, 10.76, 31.92], [2.13, 9.44, 31.25], [0.19, 12.03, 31.27], [1.01, 10.58, 30.15], [1.23, 13.16, 29.99], [4.28, 2.53, 48.84], [3.5, 15.67, 48.83], [2.99, 1.48, 47.8], [4.82, 14.64, 47.8], [1.11, 0.19, 47.08], [1.29, 13.34, 47.08], [3.97, 0.28, 46.4], [3.91, 2.9, 46.4], [2.24, 14.72, 45.66], [0.15, 1.56, 45.66], [0.5, 14.07, 44.74], [1.9, 0.92, 44.74], [4.64, 0.95, 43.92], [3.18, 14.1, 43.93], [2.81, 1.58, 43.02], [5.0, 14.73, 43.02], [1.14, 2.85, 42.17], [1.32, 0.22, 42.17], [3.96, 13.39, 41.69], [3.87, 0.23, 41.69], [2.29, 14.66, 40.84], [0.09, 1.51, 40.84], [0.47, 15.3, 39.93], [1.9, 2.15, 39.93], [4.62, 2.15, 39.13], [3.18, 15.3, 39.13], [2.8, 1.51, 38.21], [5.0, 14.66, 38.22], [1.15, 0.23, 37.37], [1.24, 13.39, 37.37], [4.03, 0.22, 36.88], [3.85, 2.85, 36.88], [2.29, 14.73, 36.04], [0.09, 1.58, 36.04], [0.51, 14.07, 35.06], [1.93, 0.94, 35.12], [4.64, 0.93, 34.28], [3.25, 14.06, 34.3], [2.85, 1.53, 33.41], [5.01, 14.7, 33.35], [1.18, 2.9, 32.66], [1.31, 0.25, 32.62], [4.03, 13.37, 31.93], [3.89, 0.23, 31.98], [2.24, 14.65, 30.89], [0.19, 1.51, 31.4], [0.85, 0.04, 30.22], [1.47, 2.58, 30.19]], "relaxed_positions_A": [[4.16, 8.81, 7.16], [4.36, 2.79, 7.37], [2.6, 10.46, 7.38], [-0.06, 10.71, 7.74], [1.25, 2.45, 7.6], [4.0, 0.8, 7.98], [0.51, 7.66, 7.82], [3.93, 12.67, 8.37], [2.92, 4.25, 8.57], [1.4, 10.67, 8.47], [3.04, 7.55, 8.69], [0.16, 4.46, 8.64], [1.49, 3.54, 8.77], [5.3, 14.54, 9.05], [1.48, 7.85, 9.11], [4.06, 15.57, 9.23], [1.75, 12.05, 9.21], [2.79, 14.56, 9.36], [1.4, 9.43, 9.54], [4.2, 5.78, 10.02], [1.45, 2.93, 10.32], [1.0, 6.94, 10.35], [4.53, 12.32, 10.46], [4.27, 0.71, 10.58], [1.28, 13.65, 10.95], [3.96, 10.02, 11.53], [2.75, 4.85, 11.7], [3.74, 7.36, 11.79], [1.52, 3.78, 11.7], [4.14, 11.61, 11.85], [0.16, 4.64, 11.98], [4.21, 0.27, 12.13], [-0.08, 15.01, 12.48], [2.79, 12.22, 12.51], [3.97, 8.76, 12.52], [2.75, 15.26, 12.56], [1.4, 6.82, 12.68], [-0.04, 11.92, 12.84], [1.87, 2.88, 12.99], [4.5, 1.54, 13.08], [5.34, 8.67, 13.42], [2.75, 8.84, 13.63], [4.08, 3.81, 13.82], [1.36, 0.88, 13.98], [4.07, 13.66, 14.25], [1.35, 10.73, 14.41], [2.68, 5.7, 14.6], [0.09, 5.87, 14.81], [0.93, 13.0, 15.15], [3.55, 11.66, 15.24], [0.04, 2.62, 15.39], [4.02, 7.72, 15.55], [2.58, 15.06, 15.67], [1.45, 5.78, 15.71], [2.63, 2.32, 15.72], [-0.01, 15.32, 15.75], [1.21, 14.27, 16.1], [5.3, 9.88, 16.21], [1.28, 2.92, 16.4], [3.94, 10.74, 16.5], [1.74, 7.15, 16.51], [2.71, 9.69, 16.61], [1.45, 4.51, 16.71], [4.11, 0.99, 17.19], [1.22, 13.83, 17.66], [0.89, 2.11, 17.73], [4.54, 7.59, 17.78], [4.11, 11.64, 17.85], [1.32, 8.71, 18.32], [3.98, 5.18, 18.8], [2.71, 0.0, 18.9], [3.69, 2.54, 19.0], [1.39, 14.73, 19.01], [4.15, 6.77, 19.11], [0.03, 15.59, 19.3], [4.12, 11.21, 19.41], [5.34, 10.16, 19.76], [2.79, 7.38, 19.79], [3.97, 3.91, 19.8], [2.75, 10.42, 19.84], [1.4, 1.97, 19.96], [5.38, 7.08, 20.12], [1.78, 13.81, 20.27], [4.4, 12.47, 20.36], [5.34, 3.82, 20.7], [2.75, 3.99, 20.91], [3.98, 14.75, 21.1], [1.26, 11.81, 21.26], [4.07, 8.82, 21.53], [1.35, 5.88, 21.69], [2.68, 0.85, 21.88], [0.09, 1.02, 22.09], [0.93, 8.15, 22.43], [3.55, 6.81, 22.52], [-0.05, 13.55, 22.67], [4.02, 2.88, 22.83], [2.58, 10.21, 22.95], [1.45, 0.96, 22.97], [2.48, 13.23, 23.15], [-0.01, 10.47, 23.03], [1.22, 9.41, 23.38], [5.28, 5.07, 23.52], [1.12, 13.9, 23.75], [3.93, 5.95, 23.82], [1.73, 2.38, 23.65], [2.74, 4.84, 23.84], [1.35, 15.5, 24.0], [4.02, 11.84, 24.53], [1.19, 8.92, 24.93], [0.59, 13.28, 25.14], [4.62, 2.27, 25.11], [4.03, 6.82, 25.2], [1.18, 3.97, 25.41], [3.47, 0.25, 26.68], [2.41, 11.05, 25.97], [3.43, 13.37, 27.09], [1.27, 9.92, 26.22], [3.95, 1.87, 26.5], [-0.07, 10.84, 26.37], [3.95, 6.13, 26.72], [5.23, 5.17, 26.81], [2.51, 2.57, 26.75], [3.93, 14.79, 27.62], [2.51, 5.44, 26.8], [1.14, 12.67, 27.29], [4.92, 2.1, 27.77], [1.55, 9.09, 27.55], [4.12, 7.16, 27.98], [0.1, 14.86, 27.72], [3.15, 15.08, 29.12], [1.17, 6.95, 27.94], [1.44, 1.06, 28.1], [4.1, 7.91, 48.75], [3.41, 5.27, 48.74], [2.8, 6.87, 47.71], [4.73, 4.24, 47.71], [0.93, 5.57, 46.99], [1.2, 2.94, 46.99], [3.79, 5.66, 46.31], [3.73, 8.28, 46.31], [2.15, 4.31, 45.57], [-0.03, 6.95, 45.57], [0.41, 3.66, 44.65], [1.71, 6.3, 44.65], [4.45, 6.33, 43.84], [3.09, 3.7, 43.84], [2.62, 6.96, 42.93], [4.91, 4.33, 42.93], [0.95, 8.23, 42.08], [1.14, 5.61, 42.09], [3.87, 2.98, 41.6], [3.68, 5.61, 41.6], [2.2, 4.26, 40.76], [-0.09, 6.89, 40.76], [0.38, 4.9, 39.84], [1.72, 7.53, 39.84], [4.43, 7.53, 39.04], [3.09, 4.9, 39.04], [2.62, 6.89, 38.13], [4.91, 4.26, 38.13], [0.97, 5.61, 37.28], [1.15, 2.99, 37.28], [3.85, 5.6, 36.8], [3.67, 8.23, 36.8], [2.2, 4.33, 35.95], [-0.09, 6.96, 35.95], [0.36, 3.72, 35.05], [1.73, 6.35, 35.04], [4.41, 6.31, 34.22], [3.09, 3.68, 34.24], [2.64, 6.97, 33.32], [4.84, 4.32, 33.35], [0.98, 8.28, 32.58], [1.05, 5.64, 32.57], [3.88, 2.96, 31.92], [3.62, 5.58, 31.89], [2.02, 4.24, 31.17], [-0.0, 6.86, 31.25], [0.77, 5.34, 30.11], [1.34, 7.88, 30.21], [4.07, 13.17, 48.75], [3.38, 10.53, 48.74], [2.77, 12.13, 47.71], [4.7, 9.5, 47.71], [0.9, 10.83, 46.99], [1.17, 8.2, 46.99], [3.76, 10.92, 46.31], [3.7, 13.55, 46.31], [2.12, 9.57, 45.57], [-0.06, 12.21, 45.57], [0.38, 8.92, 44.65], [1.68, 11.56, 44.65], [4.42, 11.59, 43.84], [3.06, 8.96, 43.84], [2.59, 12.22, 42.93], [4.88, 9.59, 42.93], [0.92, 13.49, 42.08], [1.11, 10.87, 42.09], [3.84, 8.25, 41.6], [3.65, 10.87, 41.6], [2.17, 9.52, 40.76], [-0.12, 12.15, 40.76], [0.35, 10.16, 39.84], [1.69, 12.79, 39.84], [4.4, 12.79, 39.04], [3.06, 10.16, 39.04], [2.59, 12.15, 38.13], [4.88, 9.52, 38.13], [0.94, 10.87, 37.28], [1.12, 8.25, 37.28], [3.82, 10.86, 36.8], [3.63, 13.49, 36.8], [2.17, 9.59, 35.95], [-0.12, 12.22, 35.95], [0.33, 8.97, 35.05], [1.71, 11.6, 35.05], [4.4, 11.57, 34.22], [3.07, 8.93, 34.24], [2.62, 12.26, 33.32], [4.82, 9.59, 33.33], [1.05, 13.51, 32.47], [1.05, 10.89, 32.58], [3.85, 8.21, 31.93], [3.59, 10.85, 31.89], [1.97, 9.54, 31.15], [0.03, 12.14, 31.21], [0.66, 10.55, 30.16], [1.23, 13.12, 29.98], [4.13, 2.65, 48.75], [3.35, 15.79, 48.74], [2.84, 1.6, 47.71], [4.66, 14.76, 47.71], [0.96, 0.31, 46.99], [1.14, 13.46, 46.99], [3.82, 0.4, 46.31], [3.76, 3.02, 46.31], [2.09, 14.84, 45.57], [-0.0, 1.68, 45.57], [0.34, 14.19, 44.65], [1.74, 1.04, 44.65], [4.48, 1.07, 43.84], [3.02, 14.22, 43.84], [2.65, 1.7, 42.93], [4.85, 14.85, 42.93], [0.99, 2.97, 42.08], [1.17, 0.34, 42.09], [3.81, 13.51, 41.6], [3.71, 0.35, 41.6], [2.14, 14.78, 40.76], [-0.06, 1.63, 40.76], [0.32, 15.42, 39.84], [1.75, 2.27, 39.84], [4.46, 2.27, 39.04], [3.03, 15.42, 39.04], [2.65, 1.63, 38.13], [4.85, 14.78, 38.13], [1.0, 0.35, 37.28], [1.09, 13.51, 37.28], [3.88, 0.34, 36.8], [3.7, 2.97, 36.8], [2.14, 14.85, 35.95], [-0.06, 1.7, 35.95], [0.35, 14.21, 35.01], [1.79, 1.09, 35.08], [4.47, 1.07, 34.24], [3.09, 14.2, 34.24], [2.69, 1.65, 33.33], [4.87, 14.83, 33.26], [1.02, 3.05, 32.57], [1.12, 0.42, 32.62], [3.87, 13.46, 31.88], [3.73, 0.33, 31.94], [2.16, 14.71, 30.81], [0.06, 1.61, 31.3], [0.72, 0.05, 30.24], [1.43, 2.6, 30.17]], "largest_force_eV_per_A": 0.02}, "notes_on_the_results": {"warnings": ["Alone, the slab of La₂Si₂O₇ has states deep in its gap, as a face that isn't fully reconstructed does. Its bare levels, the dipole and the work may therefore be far from a real surface's, and so may the line-up where the crystals hardly bond.", "In the slab of HfO₂, the elements' potentials have shifted from the bulk's by amounts that differ by 0.38 eV, and their mean places its edges."]}, "run_times": ["structure search with the learned potential PET-MAD and D3 (276 atoms): 892 s on 16 vCPUs (Intel Xeon).", "r²SCAN+rVV10 potentials and edges of a bulk crystal in our DFT code, 2 runs (24 to 44 atoms): 11 to 12 s each on 16 vCPUs (AMD EPYC, Intel Xeon).", "HSE06 band edges of a bulk crystal in our DFT code, 2 runs (24 to 44 atoms): 19 to 25 s each on 60 vCPUs (AMD EPYC).", "r²SCAN+rVV10 relaxation of a slab in our DFT code, 4 runs (132 to 276 atoms): 191 to 3,909 s each on 16 vCPUs (AMD EPYC).", "r²SCAN+rVV10 single point of a slab in our DFT code, 3 runs (132 to 276 atoms): 173 to 564 s each on 16 vCPUs (AMD EPYC, Intel Xeon)."]}